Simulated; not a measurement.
{"formula": "La3NiSiS7", "space_group": "P1", "property": "effective masses", "method": {"name": "r²SCAN without spin–orbit coupling or phonons, as the bare bands' conductivity masses, averaged over each edge's carriers at 300 K", "program": "The DFT code and BoltzTraP2 26.3.1"}, "notes": ["A carrier's mass is the harmonic mean over directions.", "The distance to the next band is the least at one k-point, among the states within 0.1 eV of the edge.", "The moments are held in their order, which a real crystal may have lost at 300 K. Another order, even of nearly the same energy, can halve or double a heavy mass.", "Values are capped at 50 mₑ. A heavier mass is only rough, and the interpolation's noise can make it far too light.", "The remaining notes are on the crystal's structure and ground state.", "r²SCAN can choose the wrong magnetic order, or give one to a crystal that really has none."], "caution": "Some of these results are doubtful; see the notes after them.", "structure": {"cell": {"a": 5.832, "b": 10.36, "c": 10.36, "alpha": 60.12, "beta": 89.91, "gamma": 89.92}, "sites": [["La", "1a", 0, 0, 0], ["La", "1a", 0.0001, 0.485, 0.1128], ["La", "1a", 0.0032, 0.8904, 0.594], ["La", "1a", 0.5048, 0.2474, 0.4679], ["La", "1a", 0.5047, 0.3573, 0.8814], ["La", "1a", 0.5053, 0.7705, 0.3597], ["Ni", "1a", 0.0641, 0.1262, 0.2314], ["Ni", "1a", 0.4939, 0.125, 0.2377], ["Si", "1a", 0.4143, 0.7918, 0.9031], ["Si", "1a", 0.9209, 0.4582, 0.5702], ["S", "1a", 0.0179, 0.2064, 0.3947], ["S", "1a", 0.0189, 0.2886, 0.9895], ["S", "1a", 0.0199, 0.8812, 0.3219], ["S", "1a", 0.2768, 0.651, 0.8269], ["S", "1a", 0.2766, 0.7161, 0.1203], ["S", "1a", 0.2777, 0.009, 0.7623], ["S", "1a", 0.2806, 0.4581, 0.5694], ["S", "1a", 0.5136, 0.0416, 0.0755], ["S", "1a", 0.5144, 0.3709, 0.1523], ["S", "1a", 0.5154, 0.9626, 0.4824], ["S", "1a", 0.7749, 0.7916, 0.903], ["S", "1a", 0.7806, 0.5987, 0.6466], ["S", "1a", 0.7824, 0.2409, 0.71], ["S", "1a", 0.7825, 0.5345, 0.353]], "relaxed_in": "r²SCAN", "starting_structure": "a guess, made by putting other elements into another crystal's structure, and relaxing or resizing it with learned potentials"}, "values": {"electron_mass_mₑ": 19, "electron_masses_by_direction_mₑ": {"at 2° from c": 7.7, "at 24° from [11−1]": 48, "at 32° from [1−10]": "over 50"}, "electron_density_of_states_mass_mₑ": 7.3, "effective_density_of_conduction_states_at_300_K_per_cm3": 4.9e+20, "distance_to_the_next_conduction_band_of_its_spin_eV": 0.35, "hole_mass_mₑ": 30, "hole_masses_by_direction_mₑ": {"at 4° from c": 13, "at 7° from the normal to the ac plane": "over 50", "at 7° from a": "over 50"}, "hole_density_of_states_mass_mₑ": 9.6, "effective_density_of_valence_states_at_300_K_per_cm3": 7.5e+20, "distance_to_the_next_valence_band_of_its_spin_eV": 0.01}, "ground_state": {"method": "r²SCAN", "program": "dft", "energy_above_hull_meV_per_atom": 13, "magnetic_order": "antiferromagnetic"}, "notes_on_the_results": {"notes": ["Electrons: 7.71 mₑ at 2° from c, 47.8 at 24° from [11−1] and 150 at 32° from [1−10], with a harmonic mean of 19.1. Their density-of-states mass, with all bands and valleys, is 7.28 mₑ. At the edge's own wavevector, the next band of its spin lies 0.45 eV higher. Among the states within 0.1 eV of the edge, that vertical distance falls to about 0.35 eV.", "Holes: 12.6 mₑ at 4° from c, 80 at 7° from the normal to the ac plane and 140 at 7° from a, with a harmonic mean of 30.3. Their density-of-states mass, with all bands and valleys, is 9.59 mₑ. At the edge's own wavevector, the next band of its spin lies 0.09 eV lower. Among the states within 0.1 eV of the edge, that vertical distance falls to about 0.01 eV.", "The gap of these bands, 0.31 eV, is well under HSE06's, 2.20, but HSE06 can overstate the gaps of such compounds, so either may be the nearer.", "The real crystal may be a metal, without these band edges.", "The magnetic cell is twice as large as the crystal's primitive cell. That folds the bands, so the next band can be the same one, brought from another wavevector.", "The remaining notes are on the crystal's structure and ground state.", "The crystal's relaxation began in space group P6_3 with 24 atoms in the primitive cell, and didn't keep that symmetry.", "Without a U, the gap in r²SCAN of a compound with moments on an open d shell can be several times too narrow."], "on_the_method": {"known_error": "We have no test on magnets or on bands as narrow as its electrons' and holes', whose masses depend strongly on the functional, and whose real carriers often hop as small polarons."}}, "run_times": {"this_property": ["r²SCAN single point with band energies, 6 runs (48 atoms, 180 k-points, spin-polarised): from 6.6 min (bands at 26 k-points) to 13 min (bands at 166 k-points) on 32 vCPUs (AMD EPYC), summing to 68 min.", "BoltzTraP2, band interpolation and Boltzmann transport (48 atoms, 10 bands, 152 irreducible k-points): 2 s on 4 vCPUs (Intel Xeon).", "Together these used 36 vCPU-hours."]}}